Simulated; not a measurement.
{"property": "nucleation of a metal on a surface: a small cluster, flat against heaped", "metal": "Au", "atoms": 2, "substrate": "bare cubic TaN(100), distorted", "series": ["Au clusters on bare cubic TaN(100), distorted, by the number of atoms", "Clusters of 2 atoms on bare cubic TaN(100), distorted, by the metal", "Clusters of 2 Au atoms, by the substrate"], "slab": "The slab was cut from the bulk crystal, with 3 atomic layers. The lowest is held at the bulk's places. Its cell has 96 atoms. Real cubic TaN has vacancies. This perfect, thin slab distorts, which in r²SCAN+rVV10 lifts one top N in four and lowers the energy by about 0.17 eV for each top Ta. That pattern is this cell's, not a measured one, and another functional or an adsorbate can change it. ", "method": "Plane-wave PAW DFT, with a dipole correction, a 3×3 k-mesh and 0.15 eV of Gaussian smearing, from which the energies are extrapolated to none. PBEsol (cutoff 510 eV) chose the structures. r²SCAN+rVV10 (510 eV) and RPBE (510 eV) relaxed those again wherever they give a value, with no wider search. All are on r²SCAN+rVV10's lattice. In the DFT code each final energy had a search for lower electronic states with collinear spins, which doesn't try every magnetic order. There is no spin–orbit, zero-point or thermal term, and no vibrations were calculated. The free atom is in each method's lowest state, which needn't be the real atom's.", "search": "The learned potentials PET-MAD-S v1.6.0 and PET-OMat-S v1.0.0 (with D3) and a third one relaxed 350 random, grown and altered starts, and any that split or came within 4.3 Å of its periodic image was dropped. PBEsol at 450 eV on a 2×2 k-mesh shifted off Γ began to relax 16 of their low structures, and went on with 8, of which 3 had the full settings. A potential also chose some of the relaxations' steps, but every structure here ends on DFT's own forces (at most 0.06 eV/Å, or 0.08 in the other relaxed methods).", "definitions": "A cluster is heaped if an atom sits on top of others, or stands over 1.2 Å above one and clearly further from the slab, so an upright one counts. Any other is called flat, and can be tilted, puckered or even three-dimensional. Either may be a saddle. One under which a bond of the slab has parted counts apart, as reacted. Reactions, alloying and defects weren't searched for. But for their difference, the energies are of the lower of flat and heaped, and a positive binding is a gain.", "known_errors": "This method missed our own marks against measurements. In r²SCAN+rVV10, dimers' binding on metals had a median error of 47% (0.09 eV; always guessing the measured median gives 34%), too strong in 6 of 14, with the right sign in 10 of 11 changes over 0.1 eV. Lone atoms' binding, nearly all on metals, had a median error of 26% (0.53 eV; always guessing the measured median gives 15%), too strong in 21 of 26, with the right sign in 48 of 62 changes over 0.1 eV. Whether the flat cluster of six is the lower gave the observed wetting in 50 of 59 pairs, and wrongly said 'wets' in 9 and 'does not wet' in 0, while guessing that metals alone are wetted gets 50. No nitride, silica or passivated face was among these. A search of twice the effort from another seed, on 25 random pairs of this sort, ended over 0.1 eV lower for 8 of 129 structures and as much higher for 1 (by at most 1.2 eV, or 11% of that one's binding against free atoms). It found 6 forms that the first hadn't, and missed 3. With a denser mesh (and a metal one layer thicker) or a wider sheet, the binding per atom of 12 clusters of four against free atoms moved by at most 0.09 eV (2%). Heaped less flat moved by at most 0.11 eV (10% of its mean size), but for one case whose new search missed the lowest heap, by 2.0 eV.", "doubts": ["Some of these results are doubtful; see the notes after them."], "energies_eV": {"heaped less flat, for the whole cluster (positive if flat is lower)": {"PBEsol": 1.35, "RPBE": 0.86}, "binding per atom, against lone adatoms": {"PBEsol": 0.16, "r²SCAN+rVV10": 0.12, "RPBE": 0.04}, "binding of the last atom, against a lone adatom": {"PBEsol": 0.31, "r²SCAN+rVV10": 0.24, "RPBE": 0.09}, "energy per atom over the bulk metal": {"PBEsol": 0.51, "r²SCAN+rVV10": 0.43, "RPBE": 0.07}, "binding per atom, against free atoms": {"PBEsol": 3.22, "r²SCAN+rVV10": 3.39, "RPBE": 2.38}}, "agreement_on_the_sign": {"heaped less flat, for the whole cluster (positive if flat is lower)": "all 2 methods agree", "binding per atom, against lone adatoms": "too close to tell, as a value is within 0.04 eV of zero"}, "changes_of_form": ["In r²SCAN+rVV10 the heaped cluster became flat.", "Of the heaped structures that PBEsol followed, 4 became flat. So the one that is given may be barely stable, or a saddle."], "structures_in_PBEsol": {"surface_cell_ang": [[12.41, 0.0], [0.0, 12.41]], "flat": {"shape": "a line", "raised_atoms": 0, "distances_between_neighbours_ang": [2.79], "each_atom's_nearest_in_the_slab_ang": ["Ta 2.82, Ta 2.83, N 2.83, N 2.95", "Ta 2.82, N 2.83, Ta 2.83, N 2.95"], "heights_over_the_clean_slab's_highest_atom_but_H_ang": [2.0, 2.0], "largest_move_of_a_slab_atom_but_H_ang": 0.46, "bader_charge_e": -0.99, "atoms'_Hirshfeld_moments_muB": [0.0, 0.0], "moment_of_the_cell_muB": 0.0, "work_function_eV": 3.87, "binding_within_the_cluster_lifted_off_and_frozen_eV": 2.21, "binding_of_that_frozen_cluster_to_the_slab_eV": 4.24, "distance_to_its_periodic_image_ang": 9.6, "atoms_from_its_middle_ang": ["Au 0.00 1.40 0.00", "Au 0.00 -1.40 0.00"], "nearest_slab_atoms_ang": ["Ta 1.60 -1.50 -2.32", "Ta 1.60 1.50 -2.32", "Ta -1.59 1.62 -2.33", "N -0.02 0.00 -2.46", "Ta -1.59 -1.62 -2.33", "N 0.01 -3.19 -2.34", "N 0.01 3.19 -2.34"]}, "heaped": {"shape": "a line", "raised_atoms": 1, "distances_between_neighbours_ang": [2.54], "each_atom's_nearest_in_the_slab_ang": ["Ta 4.88", "Ta 2.74, Ta 2.79, N 2.86, N 2.94"], "heights_over_the_clean_slab's_highest_atom_but_H_ang": [4.48, 2.08], "largest_move_of_a_slab_atom_but_H_ang": 0.21, "bader_charge_e": -0.75, "atoms'_Hirshfeld_moments_muB": [0.0, 0.0], "moment_of_the_cell_muB": 0.0, "work_function_eV": 4.47, "binding_within_the_cluster_lifted_off_and_frozen_eV": 2.59, "binding_of_that_frozen_cluster_to_the_slab_eV": 2.5, "distance_to_its_periodic_image_ang": 12.0, "atoms_from_its_middle_ang": ["Au -0.28 -0.31 1.20", "Au 0.28 0.31 -1.20"], "nearest_slab_atoms_ang": ["Ta 0.55 -1.05 -3.56", "Ta 0.55 1.79 -3.54", "N -1.18 0.37 -3.65", "N 2.21 0.37 -3.42"]}}, "lone_adatom": {"binding_against_the_free_atom_eV": {"PBEsol": 3.07, "r²SCAN+rVV10": 3.27, "RPBE": 2.34}, "in_PBEsol": {"each_atom's_nearest_in_the_slab_ang": ["Ta 2.79, Ta 2.80, N 2.87, N 2.89"], "heights_over_the_clean_slab's_highest_atom_but_H_ang": [2.07], "largest_move_of_a_slab_atom_but_H_ang": 0.22, "bader_charge_e": -0.53, "atoms'_Hirshfeld_moments_muB": [0.0], "moment_of_the_cell_muB": 0.0, "work_function_eV": 3.63}}, "free_atom's_unpaired_electrons": {"PBEsol": 1.0, "r²SCAN+rVV10": 1.0, "RPBE": 1.0}, "bulk_metal_cohesive_energy_eV": {"PBEsol": 3.73, "r²SCAN+rVV10": 3.82, "RPBE": 2.46}, "clean_slab_in_PBEsol": {"work_function_eV": 3.39}, "notes_on_the_results": {"doubts": ["The clean slab is magnetic in r²SCAN+rVV10, which may be an artefact, and the energies there include whatever of that magnetism the metal quenches."]}, "run_times": ["relaxations with a learned potential, and not DFT, 5 runs (97 to 98 atoms): 1 to 11 s each on one shared H100.", "search for a cluster's structures on the learned potential PET-MAD-S v1.6.0, 2 runs (97 to 98 atoms): 170 to 511 s each on 8 vCPUs (AMD EPYC).", "search for a cluster's structures on the learned potential PET-OMat-S v1.0.0, 2 runs (97 to 98 atoms): 210 to 344 s each on 8 vCPUs (AMD EPYC).", "PBEsol points of a first look at a cluster, in the DFT code, 7 runs (97 to 98 atoms): 123 to 192 s each on 8 vCPUs (AMD EPYC).", "PBEsol points of a first look at a cluster (first steps chosen on PET-MAD-S v1.6.0, corrected to them), in the DFT code, 4 runs (97 to 98 atoms): 185 to 243 s each on 8 vCPUs (AMD EPYC).", "PBEsol points of a first look at a cluster (first steps chosen on PET-OMat-S v1.0.0, corrected to them), in the DFT code, 13 runs (97 to 98 atoms): 124 to 238 s each on 8 vCPUs (AMD EPYC).", "PBEsol points that relax a cluster (first steps chosen on PET-OMat-S v1.0.0, corrected to them), in the DFT code, 3 runs (98 atoms): 503 to 634 s each on 8 vCPUs (AMD EPYC).", "PBEsol points that relax a cluster, with the search for lower states, in the DFT code (98 atoms): 745 s on 32 vCPUs (Intel Xeon).", "PBEsol points that relax a cluster, with the search for lower states (first steps chosen on PET-OMat-S v1.0.0, corrected to them), in the DFT code, 4 runs (97 to 98 atoms): 649 to 877 s each on 32 vCPUs (AMD EPYC).", "r²SCAN+rVV10 points that relax a cluster, with the search for lower states, in the DFT code (98 atoms): 3,161 s on 32 vCPUs (AMD EPYC).", "RPBE points that relax a cluster, with the search for lower states, in the DFT code (98 atoms): 2,307 s on 32 vCPUs (AMD EPYC).", "PBEsol single points of a cluster lifted off its slab, with the search for lower states, in the DFT code, 2 runs (2 atoms): 9 to 15 s each on 8 vCPUs (AMD EPYC).", "r²SCAN+rVV10 points that relax a cluster, with the search for lower states (first steps chosen on PET-OMat-S v1.0.0, corrected to them), in the DFT code, 2 runs (97 to 98 atoms): 4,749 to 6,054 s each on 32 vCPUs (AMD EPYC, Intel Xeon).", "RPBE points that relax a cluster, with the search for lower states (first steps chosen on PET-OMat-S v1.0.0, corrected to them), in the DFT code, 2 runs (97 to 98 atoms): 1,165 to 1,670 s each on 32 vCPUs (AMD EPYC).", "r²SCAN+rVV10 relaxation of a clean slab (96 atoms): 7,899 s on 16 vCPUs (AMD EPYC).", "PBEsol relaxation of a clean slab, 2 runs (96 atoms): 656 to 846 s each on 16 vCPUs (AMD EPYC).", "test of whether clusters break a slab's bonds, on the learned potential PET-MAD-S v1.6.0 (100 atoms): 179 s on 4 vCPUs (AMD EPYC).", "test of whether clusters break a slab's bonds, on the learned potential PET-OMat-S v1.0.0 (100 atoms): 137 s on 4 vCPUs (AMD EPYC).", "drawing of a cluster's random starts, 14 runs (97 to 102 atoms): 2 to 3 s each on 4 vCPUs (AMD EPYC).", "RPBE relaxation of a clean slab, 2 runs (96 atoms): 694 to 1,090 s each on 16 vCPUs (AMD EPYC).", "PBEsol single point of a clean slab, with the search for lower states, in the DFT code (96 atoms): 674 s on 16 vCPUs (AMD EPYC).", "PBEsol states of a free atom in the DFT code (1 atoms): 11 s on 8 vCPUs (AMD EPYC).", "PBEsol relaxation of a bulk metal in the DFT code (1 atoms): 8 s on 8 vCPUs (AMD EPYC).", "r²SCAN+rVV10 single point of a clean slab, with the search for lower states, in the DFT code (96 atoms): 1,190 s on 32 vCPUs (AMD EPYC).", "r²SCAN+rVV10 states of a free atom in the DFT code (1 atoms): 33 s on 8 vCPUs (AMD EPYC).", "r²SCAN+rVV10 relaxation of a bulk metal in the DFT code (1 atoms): 11 s on 8 vCPUs (AMD EPYC).", "RPBE single point of a clean slab, with the search for lower states, in the DFT code (96 atoms): 895 s on 16 vCPUs (AMD EPYC).", "RPBE states of a free atom in the DFT code (1 atoms): 12 s on 8 vCPUs (AMD EPYC).", "RPBE relaxation of a bulk metal in the DFT code (1 atoms): 10 s on 8 vCPUs (AMD EPYC)."]}